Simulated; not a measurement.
{"material": "P2₁/m ZrS₃(001) on Ia-3 Y₂O₃(110)", "family": "junctions of semiconductors and insulators", "design": {"substrate": "Y2O3", "film": "ZrS3", "fit": 1}, "method": "One abrupt interface between two stoichiometric slabs in vacuum, at 0 K, with the film strained to the substrate. Indices are on the axes of each space group's standard setting. Each crystal was relaxed beforehand in r²SCAN+rVV10 in VASP. The learned potential PET-MAD ranked its faces and endings, and with D3 chose the arrangement, and but for magnetic metals and some other magnets set the film's thinning and inner displacements and each slab's far face, which DFT holds as they are. r²SCAN+rVV10 in our DFT code (PAW, 480 eV, dipole correction) relaxed up to 6 Å on each side of the interface, and the same atoms of each slab alone, for up to three pairs of endings. The values are those of the pair with the highest work of separation less the cost of its two cuts, which is the potential's less what the bare slabs gain in DFT. Band edges are those of the unstrained bulk crystals in HSE06, plus any spin–orbit shift from r²SCAN in VASP, lined up by the atoms' potentials in each slab's middle, and followed to the interface along any field there.", "check_against_measurements": {"summary": "The valence offsets were compared with published measurements on 103 pairs, whatever face was measured, and the conduction offsets on 40, many of them derived from measured gaps. They were 0.91 and 0.93 eV off (root mean square). Half of the valence offsets were within 0.38 eV, but 19 missed by over 1 eV, and the worst by 3.9 eV. Sorted afterwards, those with a face that is said to be made neutral by a partly filled plane, or with a warning of a field, did no better than predicting no change, and those with a gap of over 6 eV were about 1.2 eV off. The work and the dipole are unchecked. About a fifth of the library was added after this comparison: most of its magnets, ordered alloys and semimetals, every crystal of over 24 atoms, and those with Pr, Nd or a noble gas.", "properties": {"valence offset": {"bar": "missed, with a mean error in a change of 0.92 eV, against a bar of 0.35 and 1.76 for predicting no change", "least_change_taken_as_resolved": "0.95 eV"}, "conduction offset": {"bar": "missed, with a mean error in a change of 0.70 eV, against a bar of 0.35 and 1.42 for predicting no change", "least_change_taken_as_resolved": "0.95 eV"}}}, "warnings": ["Only those faces of Y₂O₃ that have small cells were tried, so it may have one of lower energy.", "Nothing tests how far the two crystals would react in time, or whether this interface could be grown. Other faces, endings or oxygen contents can give very different values."], "substrate": {"formula": "Y2O3", "space_group": "Ia-3", "lattice_lengths_A": [10.585, 10.585, 10.585], "face": "(110)", "cells_in_the_ending": 1, "outer_planes_before_relaxing": "Y₃O₃, YO₃ at 0.4 Å, YO₃ at 1.9 Å, Y₃O₂ at 2.2 Å", "on_the_relaxed_bare_face": "each element's outermost atom lies at a depth of 0.0 Å for O and 0.1 Å for Y", "hse06_gap_eV": 5.68, "r2scan_rvv10_gap_without_spin_orbit_coupling_eV": 4.61, "spin_orbit_coupling_included": true, "bare_ionisation_energy_eV": 5.92, "bare_electron_affinity_eV": 0.24}, "film": {"formula": "ZrS3", "space_group": "P2_1/m", "lattice_lengths_A": [5.143, 3.637, 9.022], "face": "(001)", "cells_in_the_ending": 1, "outer_planes_before_relaxing": "S₂, Zr at 1.6 Å, S at 2.5 Å", "on_the_relaxed_bare_face": "each element's outermost atom lies at a depth of 0.0 Å for S and 1.5 Å for Zr", "note": "The lattice lengths are the unstrained crystal's, and the bare levels the strained film's.", "hse06_gap_eV": 1.97, "r2scan_rvv10_gap_without_spin_orbit_coupling_eV": 1.43, "spin_orbit_coupling_included": true, "bare_ionisation_energy_eV": 6.69, "bare_electron_affinity_eV": 4.73}, "fit": "4 cells of ZrS₃(001) on 1 of Y₂O₃(110), with [1-20] along [1-1-1], in 79.2 Å² and 196 atoms; the film is strained by +2.9% and +2.9% in the plane and −1.7% along its normal", "values": {"valence_offset_eV": -0.7, "conduction_offset_eV": -4.42, "work_of_separation_J_per_m2": 0.47, "shortest_distance_across_A": 3.0, "interface_dipole_eV": 0.07, "alignment": "staggered (type II), with the lower conduction edge in ZrS₃ and the higher valence edge in Y₂O₃"}, "standard_errors": {"valence_offset_eV": 0.03, "conduction_offset_eV": 0.03, "interface_dipole_eV": 0.06, "shortest_distance_across_A": 0.04}, "definitions": {"valence_offset_eV": "The film's valence edge less the substrate's.", "conduction_offset_eV": "The film's conduction edge less the substrate's.", "work_of_separation_J_per_m2": "The energy to part the interface into two relaxed slabs, with the film still strained.", "shortest_distance_across_A": "The shortest distance between an atom of the substrate and one of the film.", "interface_dipole_eV": "How far joining raises the film's levels against the substrate's, from where a common vacuum level puts them.", "standard_errors": "Rough allowances for tied endings, a field in a slab, charge in r²SCAN's bands or a semimetal's gap on the k-mesh. They aren't statistical, and leave out the method's own error."}, "search": ["the learned potential PET-MAD, with D3's dispersion, relaxed 32 placings of 2 pairs of endings, and has a work of separation of 0.70 J/m² for this one", "Y₂O₃ ends, before relaxing and in one cell of its face, in Y₃O₃, YO₃ at 0.4 Å, YO₃ at 1.9 Å, Y₃O₂ at 2.2 Å", "ZrS₃ ends, before relaxing and in one cell of its face, in S₂, Zr at 1.6 Å, S at 2.5 Å"], "other_endings": ["in the same DFT with Y₂O₃ ending in YO₃, Y₃O₂ at 0.4 Å, O at 0.6 Å, Y₃O₃ at 2.1 Å, which ranks 0.01 J/m² behind: valence offset −0.64 eV, conduction offset −4.35 eV, dipole −0.04 eV and work of separation 0.46 J/m², with a bare ionisation energy of 6.10 eV for Y₂O₃ and S–O nearest across (its joined cell's furthest atom, of O, moved 0.31 Å)", "another pair of endings ties with the first, in this ranking or in the potential's alone, so its values could have come first"], "bonding": "shortest distance across 3.00 Å (S–Y, the film's atom first); contacts within 1.17 times their covalent radii and 0.7 Å of both atoms' shortest: S–Y 8.8 per nm² at 3.00–3.26 Å", "structure": {"cell_A": [[9.167, 0.0, 0.0], [-3.056, 8.643, 0.0], [0.0, 0.0, 57.6]], "symbols": "O Y O O Y Y O O Y O Y O O O Y Y O O O Y O Y O O Y Y O O Y O Y O O O Y Y O O O Y O Y O O Y Y O O Y O Y O O O Y Y O O O Y O Y O O Y Y O O Y O Y O O O Y Y O O O Y O Y O O Y Y O O Y O Y O O O Y Y O O O Y S S Zr S S Zr S S S S Zr S S Zr S S S S Zr S S Zr S S S S Zr S S Zr S S S S Zr S S Zr S S S S Zr S S Zr S S S S Zr S S Zr S S S S Zr S S Zr S S S S Zr S S Zr S S S S Zr S S Zr S S S S Zr S S Zr S S S S Zr S S Zr S S", "substrate_atoms": 100, "positions_from_the_learned_potential_A": [[0.86, 4.26, 7.22], [4.31, 0.22, 7.41], [3.83, 2.34, 7.28], [6.65, 5.92, 7.44], [1.54, 2.23, 7.59], [4.61, 6.53, 7.62], [2.45, 6.98, 7.48], [-0.66, 1.96, 7.79], [-1.24, 4.17, 7.76], [2.27, 0.02, 7.83], [1.72, 5.35, 8.93], [5.25, 7.83, 9.16], [5.25, 0.82, 9.23], [4.04, 5.23, 9.21], [4.41, 3.0, 9.32], [-1.72, 7.27, 9.24], [6.6, 3.38, 9.46], [2.09, 3.11, 9.51], [-0.47, 5.4, 9.46], [7.48, 1.26, 9.57], [-0.73, 8.54, 10.88], [4.38, 6.63, 11.0], [2.06, 6.44, 10.95], [-0.46, 2.31, 11.14], [-1.51, 4.33, 11.22], [4.58, 0.0, 11.23], [6.59, 6.34, 11.28], [4.05, 2.21, 11.45], [1.74, 2.03, 11.45], [6.85, 0.08, 11.54], [-1.33, 7.42, 12.84], [6.58, 3.24, 12.92], [4.05, 5.59, 12.92], [-0.47, 5.26, 13.0], [1.73, 5.68, 13.08], [7.84, 1.36, 13.08], [2.06, 3.47, 13.16], [0.86, 7.84, 13.24], [0.86, 0.81, 13.24], [4.38, 3.38, 13.32], [3.92, 8.64, 14.63], [7.44, 4.46, 14.71], [-2.33, 6.71, 14.71], [3.78, 1.84, 14.87], [4.58, 6.48, 14.95], [1.53, 2.16, 14.95], [-0.73, 2.48, 15.03], [2.33, 6.25, 15.19], [1.73, 8.5, 15.19], [5.25, 4.33, 15.27], [7.84, 0.94, 16.58], [2.19, 3.52, 16.66], [-0.86, 5.12, 16.67], [0.99, 0.85, 16.74], [-1.73, 7.28, 16.82], [4.38, 2.96, 16.82], [0.47, 7.7, 16.9], [5.12, 7.38, 16.98], [5.64, 1.08, 16.99], [1.33, 5.54, 17.07], [5.38, 4.23, 18.37], [1.33, 2.3, 18.45], [8.17, 2.12, 18.46], [2.58, 6.62, 18.61], [4.58, 0.0, 18.69], [-1.53, 4.32, 18.69], [3.53, 2.02, 18.78], [-2.06, 6.52, 18.93], [4.78, 6.34, 18.94], [0.73, 4.41, 19.01], [4.79, 3.11, 20.35], [0.46, 7.55, 20.37], [1.0, 1.24, 20.39], [5.64, 0.93, 20.46], [7.84, 1.36, 20.57], [1.74, 5.67, 20.59], [5.12, 7.79, 20.61], [6.99, 3.54, 20.72], [3.92, 5.14, 20.7], [-1.75, 7.7, 20.8], [0.89, 4.29, 22.12], [4.38, 0.11, 22.21], [3.77, 2.35, 22.15], [6.82, 6.18, 22.37], [1.52, 2.15, 22.48], [4.55, 6.49, 22.54], [2.31, 6.78, 22.5], [8.42, 1.91, 22.66], [-1.34, 4.2, 22.79], [-0.86, 8.62, 22.79], [1.75, 5.15, 24.03], [5.34, 7.93, 24.1], [5.25, 0.79, 24.09], [3.98, 5.04, 24.01], [4.35, 2.93, 24.23], [-1.74, 7.26, 24.2], [6.56, 3.26, 24.25], [2.09, 3.01, 24.4], [-0.38, 5.62, 24.35], [7.3, 1.17, 24.38], [4.83, 6.83, 50.38], [0.58, 0.82, 50.37], [-0.35, 2.75, 48.83], [7.29, 0.58, 47.94], [1.18, 1.67, 47.0], [5.76, 8.15, 46.12], [7.89, 1.44, 44.59], [3.65, 8.39, 44.56], [1.07, 1.53, 41.58], [6.0, 8.48, 41.55], [8.13, 1.77, 40.03], [3.54, 8.25, 39.15], [0.49, 0.69, 38.19], [5.07, 7.17, 37.32], [7.2, 0.46, 35.79], [-0.1, 3.09, 35.77], [0.38, 0.55, 32.78], [5.31, 7.5, 32.75], [7.44, 0.79, 31.23], [-0.21, 2.95, 30.35], [5.91, 8.35, 29.39], [1.32, 1.88, 28.54], [3.46, 8.15, 27.03], [8.39, 2.11, 26.98], [-1.28, 4.67, 50.38], [0.58, 7.3, 50.37], [2.71, 0.59, 48.83], [-1.88, 7.06, 47.94], [1.18, 8.15, 47.0], [-0.35, 5.99, 46.12], [-1.27, 7.92, 44.59], [6.7, 6.23, 44.56], [1.07, 8.01, 41.58], [-0.11, 6.32, 41.55], [-1.04, 8.25, 40.03], [6.6, 6.09, 39.15], [0.49, 7.17, 38.19], [-1.04, 5.01, 37.32], [-1.97, 6.94, 35.79], [2.95, 0.93, 35.77], [0.38, 7.03, 32.78], [-0.81, 5.34, 32.75], [-1.73, 7.27, 31.23], [2.85, 0.79, 30.34], [-0.2, 6.2, 29.38], [1.32, 8.34, 28.53], [6.48, 5.94, 26.95], [-0.8, 8.62, 26.93], [4.83, 0.34, 50.38], [6.69, 2.98, 50.37], [5.76, 4.91, 48.83], [4.23, 2.74, 47.94], [7.29, 3.83, 47.0], [5.76, 1.66, 46.12], [4.84, 3.6, 44.59], [3.65, 1.91, 44.56], [7.18, 3.69, 41.58], [6.0, 2.0, 41.55], [5.07, 3.93, 40.03], [3.54, 1.77, 39.15], [6.6, 2.85, 38.19], [5.07, 0.68, 37.32], [4.14, 2.62, 35.79], [6.01, 5.25, 35.77], [6.49, 2.71, 32.78], [5.31, 1.02, 32.75], [4.38, 2.95, 31.23], [5.91, 5.12, 30.35], [5.91, 1.87, 29.39], [7.42, 4.04, 28.53], [3.47, 1.64, 27.0], [5.29, 4.26, 27.03], [1.77, 2.5, 50.38], [3.63, 5.14, 50.37], [2.71, 7.07, 48.83], [1.18, 4.9, 47.94], [4.24, 5.99, 47.0], [2.71, 3.82, 46.12], [1.78, 5.76, 44.59], [0.59, 4.07, 44.56], [4.13, 5.85, 41.58], [2.94, 4.16, 41.55], [2.02, 6.09, 40.03], [0.49, 3.93, 39.15], [3.54, 5.01, 38.19], [2.01, 2.85, 37.32], [1.09, 4.78, 35.79], [2.95, 7.42, 35.77], [3.43, 4.87, 32.78], [2.25, 3.18, 32.75], [1.32, 5.11, 31.23], [2.84, 7.27, 30.34], [2.85, 4.04, 29.39], [4.38, 6.2, 28.53], [0.38, 3.81, 27.02], [2.27, 6.47, 26.91]], "relaxed_positions_A": [[0.86, 4.26, 7.22], [4.31, 0.22, 7.41], [3.83, 2.34, 7.28], [6.65, 5.92, 7.44], [1.54, 2.23, 7.59], [4.61, 6.53, 7.62], [2.45, 6.98, 7.48], [-0.66, 1.96, 7.79], [-1.24, 4.17, 7.76], [2.27, 0.02, 7.83], [1.72, 5.35, 8.93], [5.25, 7.83, 9.16], [5.25, 0.82, 9.23], [4.04, 5.23, 9.21], [4.41, 3.0, 9.32], [-1.72, 7.27, 9.24], [6.6, 3.38, 9.46], [2.09, 3.11, 9.51], [-0.47, 5.4, 9.46], [7.48, 1.26, 9.57], [-0.73, 8.54, 10.88], [4.38, 6.63, 11.0], [2.06, 6.44, 10.95], [-0.46, 2.31, 11.14], [-1.51, 4.33, 11.22], [4.58, 0.0, 11.23], [6.59, 6.34, 11.28], [4.05, 2.21, 11.45], [1.74, 2.03, 11.45], [6.85, 0.08, 11.54], [-1.33, 7.42, 12.84], [6.58, 3.24, 12.92], [4.05, 5.59, 12.92], [-0.47, 5.26, 13.0], [1.73, 5.68, 13.08], [7.84, 1.36, 13.08], [2.06, 3.47, 13.16], [0.86, 7.84, 13.24], [0.86, 0.81, 13.24], [4.38, 3.38, 13.32], [3.92, 8.64, 14.63], [7.44, 4.46, 14.71], [-2.33, 6.71, 14.71], [3.78, 1.84, 14.87], [4.58, 6.48, 14.95], [1.53, 2.16, 14.95], [-0.73, 2.48, 15.03], [2.33, 6.25, 15.19], [1.73, 8.5, 15.19], [5.25, 4.33, 15.27], [7.84, 0.94, 16.58], [2.19, 3.52, 16.66], [-0.86, 5.12, 16.67], [0.99, 0.85, 16.74], [-1.73, 7.28, 16.82], [4.38, 2.96, 16.82], [0.47, 7.7, 16.9], [5.12, 7.38, 16.98], [5.64, 1.08, 16.99], [1.33, 5.54, 17.07], [5.38, 4.23, 18.37], [1.33, 2.3, 18.45], [8.17, 2.12, 18.46], [2.58, 6.62, 18.61], [4.58, 0.0, 18.69], [-1.53, 4.32, 18.69], [3.53, 2.02, 18.78], [-2.06, 6.52, 18.93], [4.78, 6.34, 18.94], [0.73, 4.41, 19.01], [4.79, 3.11, 20.32], [0.46, 7.55, 20.39], [1.0, 1.24, 20.4], [5.64, 0.93, 20.48], [7.83, 1.36, 20.54], [1.74, 5.67, 20.56], [5.12, 7.79, 20.64], [6.98, 3.54, 20.74], [3.92, 5.13, 20.72], [-1.75, 7.7, 20.78], [0.88, 4.28, 22.13], [4.38, 0.1, 22.18], [3.75, 2.35, 22.15], [6.82, 6.17, 22.38], [1.51, 2.13, 22.46], [4.54, 6.49, 22.52], [2.31, 6.78, 22.5], [8.42, 1.91, 22.65], [-1.34, 4.18, 22.77], [-0.87, 8.62, 22.79], [1.74, 5.15, 23.98], [5.34, 7.91, 24.15], [5.24, 0.79, 24.09], [3.97, 5.06, 24.04], [4.35, 2.94, 24.18], [-1.74, 7.25, 24.16], [6.57, 3.26, 24.3], [2.09, 2.99, 24.42], [-0.38, 5.61, 24.39], [7.3, 1.16, 24.34], [4.84, 6.84, 50.35], [0.59, 0.83, 50.34], [-0.34, 2.76, 48.8], [7.3, 0.6, 47.92], [1.19, 1.68, 46.97], [5.77, 8.16, 46.09], [7.9, 1.45, 44.56], [3.66, 8.41, 44.54], [1.08, 1.54, 41.55], [6.01, 8.49, 41.52], [8.14, 1.78, 40.0], [3.55, 8.26, 39.13], [0.5, 0.7, 38.16], [5.08, 7.18, 37.29], [7.21, 0.47, 35.77], [-0.09, 3.11, 35.74], [0.39, 0.56, 32.75], [5.32, 7.51, 32.73], [7.45, 0.8, 31.2], [-0.2, 2.96, 30.34], [5.92, 8.37, 29.36], [1.34, 1.9, 28.51], [3.48, 8.16, 27.01], [8.42, 2.13, 26.96], [-1.27, 4.68, 50.35], [0.59, 7.32, 50.34], [2.72, 0.6, 48.8], [-1.87, 7.08, 47.92], [1.19, 8.16, 46.97], [-0.34, 6.0, 46.09], [-1.26, 7.93, 44.56], [6.71, 6.25, 44.54], [1.08, 8.02, 41.55], [-0.1, 6.33, 41.52], [-1.03, 8.27, 40.0], [6.61, 6.1, 39.13], [0.5, 7.18, 38.16], [-1.03, 5.02, 37.29], [-1.96, 6.96, 35.77], [2.96, 0.95, 35.74], [0.39, 7.04, 32.75], [-0.8, 5.35, 32.73], [-1.72, 7.29, 31.2], [2.86, 0.8, 30.34], [-0.19, 6.21, 29.36], [1.33, 8.36, 28.5], [6.5, 5.95, 26.95], [-0.79, 8.63, 26.92], [4.84, 0.36, 50.35], [6.7, 2.99, 50.34], [5.77, 4.92, 48.8], [4.24, 2.76, 47.92], [7.3, 3.84, 46.97], [5.77, 1.68, 46.09], [4.85, 3.61, 44.56], [3.66, 1.93, 44.54], [7.19, 3.7, 41.55], [6.01, 2.01, 41.52], [5.08, 3.94, 40.0], [3.55, 1.78, 39.13], [6.61, 2.86, 38.16], [5.08, 0.7, 37.29], [4.15, 2.63, 35.77], [6.02, 5.27, 35.74], [6.5, 2.72, 32.75], [5.32, 1.03, 32.73], [4.39, 2.97, 31.2], [5.92, 5.14, 30.34], [5.92, 1.88, 29.37], [7.44, 4.05, 28.5], [3.48, 1.66, 27.0], [5.3, 4.28, 27.0], [1.78, 2.52, 50.35], [3.64, 5.15, 50.34], [2.72, 7.08, 48.8], [1.19, 4.92, 47.92], [4.25, 6.0, 46.97], [2.72, 3.84, 46.09], [1.79, 5.77, 44.56], [0.6, 4.09, 44.54], [4.14, 5.86, 41.55], [2.95, 4.17, 41.52], [2.03, 6.11, 40.0], [0.5, 3.94, 39.13], [3.55, 5.02, 38.16], [2.03, 2.86, 37.29], [1.1, 4.79, 35.77], [2.96, 7.43, 35.74], [3.44, 4.88, 32.75], [2.26, 3.19, 32.73], [1.33, 5.13, 31.2], [2.86, 7.28, 30.34], [2.86, 4.05, 29.37], [4.39, 6.2, 28.5], [0.4, 3.83, 27.01], [2.28, 6.48, 26.9]], "largest_force_eV_per_A": 0.012}, "run_times": ["structure search with the learned potential PET-MAD and D3 (196 atoms): 476 s on 16 vCPUs (AMD EPYC).", "r²SCAN+rVV10 potentials and edges of a bulk crystal in our DFT code, 2 runs (8 to 40 atoms): 8 to 9 s each on 16 vCPUs (AMD EPYC).", "HSE06 band edges of a bulk crystal in our DFT code (40 atoms): 12 s on 60 vCPUs (AMD EPYC).", "HSE06 band edges of a bulk crystal in our DFT code (8 atoms): 9 s on 16 vCPUs (AMD EPYC).", "r²SCAN+rVV10 relaxation of a slab in our DFT code, 5 runs (96 to 196 atoms): 48 to 852 s each on 16 vCPUs (AMD EPYC, Intel Xeon).", "r²SCAN+rVV10 single point of a slab in our DFT code, 2 runs (196 atoms): 389 to 410 s each on 60 vCPUs (AMD EPYC, Intel Xeon).", "r²SCAN+rVV10 single point of a slab in our DFT code, 3 runs (96 to 100 atoms): 84 to 135 s each on 16 vCPUs (AMD EPYC, Intel Xeon)."]}